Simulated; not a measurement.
{"subject": "Segregation of Ni to the (10-12)[1-210] symmetric tilt boundary of Ru (hcp)", "series": ["Guests at the (10-12)[1-210] symmetric tilt boundary of Ru (hcp), in which the guest changes", "Ni at the grain boundaries of Ru (hcp), in which the boundary changes", "Ni at the (10-12)[1-210] symmetric tilt boundary of hcp metals, in which the host changes"], "method": "Plane-wave PAW r²SCAN, at a cutoff of 480 eV, with no spin–orbit coupling, zero-point energy or entropy. The periodic cell has 128 sites and one guest for every 0.69 nm² of the boundary, 8.3 Å from its images. Its size is fixed, and its second boundary, whose atoms are held, is 12.7 Å away. The learned potential PET-MAD proposed forms at the boundary from 21 starts. r²SCAN relaxed 6 of those forms, mostly the likeliest to be lowest. The perfect crystal, in a cell of 96 sites, was searched likewise. The starts had the guest both on sites and in holes, and an atom that it replaces goes to the perfect crystal. A guest beside a vacancy wasn't tried, and a large one may lie lower there. Relaxations ran to 0.015 eV/Å, looser than the program's default, on 6 k-points with a Gaussian smearing of 0.25 eV. Each energy is a single point on 36 k-points, at a smearing of 0.15 eV, with a search for lower electronic states, extrapolated to no smearing. In those the program solves a few k-points and interpolates to the rest, which isn't its default, and the search's trials take a coarser mesh. The other cells' meshes are about as dense. The other methods are such single points on r²SCAN's lowest structures, scaled to their own volume of Ru: PBEsol (360 eV, lengths × 0.9954) and RPBE (360 eV, lengths × 1.0116). Neighbours are an element's atoms up to 1.25 times as far as its nearest. A segregation energy is a form's energy less that of the guest's lowest form in the perfect crystal, so a negative one means that the boundary binds it. Whether the guest would dissolve or precipitate isn't tested.", "known_errors": "In our tests on 14 cases in metals, twice the area moved the lowest segregation energy by 0.04 eV on average (6% of the mean size, and at most 0.20 eV), and the change in the work of separation by 0.05 eV on average (5% of the mean size, and at most 0.39 eV). Harder searches on other potentials found a form over 0.05 eV lower, in the bulk or at the boundary, in none of 40 random cases, and on the faces in 1 of 40.", "lab_check": "This sort missed its lab check, of segregation energies in metals. Differences between guests' enthalpies in one metal were off by 0.43 eV, or 139% of their measured size. The median of three of our higher-energy boundaries stood for a polycrystal. Ours is the lowest site's energy at 0 K, while a measurement is made hot, and averages over many sites.", "clean_boundary": {"method": "r²SCAN", "crystal": "hcp", "disorientation_deg": 84.59, "energy_J_m2": 0.97, "excess_volume_A": 0.09, "work_of_separation_J_m2": 5.69, "roomiest_hole_radius_A": 1.89, "roomiest_hole_radius_in_the_bulk_A": 1.89, "repeat_in_coincidence_cells": 1, "found_by": "A search of 2,447 trials on interatomic potentials, ranked by the learned PET-MAD, varied the grains' slide, the boundary's number of atoms and its repeat, at the crystal's composition. r²SCAN relaxed the lowest candidates, and this is the lowest of those that ended soundly, or the simplest that ties with it."}, "in_the_perfect_crystal": [{"form": "in place of Ru", "r²SCAN": {"site_without_the_guest": {"neighbours": "12 Ru at a mean 2.67 Å", "Voronoi_volume_A3": 13.5}, "guest_to_neighbours_A": {"Ru": [2.63, 2.63, 2.63, 2.63, 2.63, 2.63, 2.69, 2.69, 2.69, 2.69, 2.69, 2.7]}, "guest_Voronoi_volume_A3": 13.3, "largest_move_of_the_host_A": 0.02, "guest_Bader_charge_e": 0.01, "guest_Hirshfeld_moment_muB": 0.0}, "PBEsol": {"guest_Hirshfeld_moment_muB": 0.0}, "RPBE": {"guest_Hirshfeld_moment_muB": 0.0}}], "at_the_boundary": [{"form": "in place of Ru, on the plane (the tightest site)", "such_places_per_nm2": 5.84, "r²SCAN": {"site_without_the_guest": {"neighbours": "11 Ru at a mean 2.61 Å", "Voronoi_volume_A3": 12.9}, "guest_to_neighbours_A": {"Ru": [2.51, 2.51, 2.51, 2.51, 2.58, 2.59, 2.59, 2.59, 2.59, 2.71, 2.71]}, "guest_Voronoi_volume_A3": 12.5, "largest_move_of_the_host_A": 0.06, "guest_Bader_charge_e": -0.02, "guest_Hirshfeld_moment_muB": 0.0, "segregation_energy_eV": -0.56}, "PBEsol": {"guest_Hirshfeld_moment_muB": 0.0}, "RPBE": {"guest_Hirshfeld_moment_muB": 0.0}}, {"form": "in place of Ru, 1.9 Å from the plane", "such_places_per_nm2": 11.68, "r²SCAN": {"site_without_the_guest": {"neighbours": "12 Ru at a mean 2.69 Å", "Voronoi_volume_A3": 13.6}, "guest_to_neighbours_A": {"Ru": [2.51, 2.51, 2.54, 2.56, 2.56, 2.66, 2.66, 2.69, 2.69, 2.85, 2.96, 2.96]}, "guest_Voronoi_volume_A3": 13.4, "largest_move_of_the_host_A": 0.06, "guest_Bader_charge_e": 0.01, "guest_Hirshfeld_moment_muB": 0.0}}, {"form": "in place of Ru, 1.3 Å from the plane", "such_places_per_nm2": 11.68, "r²SCAN": {"site_without_the_guest": {"neighbours": "12 Ru at a mean 2.68 Å", "Voronoi_volume_A3": 13.6}, "guest_to_neighbours_A": {"Ru": [2.6, 2.6, 2.61, 2.61, 2.63, 2.67, 2.67, 2.7, 2.7, 2.7, 2.7, 2.86]}, "guest_Voronoi_volume_A3": 13.4, "largest_move_of_the_host_A": 0.07, "guest_Bader_charge_e": 0.01, "guest_Hirshfeld_moment_muB": 0.0}}, {"form": "in place of Ru, 2.9 Å from the plane", "such_places_per_nm2": 11.68, "r²SCAN": {"site_without_the_guest": {"neighbours": "12 Ru at a mean 2.68 Å", "Voronoi_volume_A3": 13.6}, "guest_to_neighbours_A": {"Ru": [2.57, 2.57, 2.6, 2.6, 2.6, 2.64, 2.64, 2.7, 2.7, 2.71, 2.71, 3.05]}, "guest_Voronoi_volume_A3": 13.4, "largest_move_of_the_host_A": 0.08, "guest_Bader_charge_e": 0.01, "guest_Hirshfeld_moment_muB": 0.0}}, {"form": "in place of Ru, 3.4 Å from the plane", "such_places_per_nm2": 11.68, "r²SCAN": {"site_without_the_guest": {"neighbours": "12 Ru at a mean 2.68 Å", "Voronoi_volume_A3": 13.6}, "guest_to_neighbours_A": {"Ru": [2.62, 2.64, 2.64, 2.64, 2.66, 2.66, 2.69, 2.69, 2.7, 2.7, 2.71, 2.71]}, "guest_Voronoi_volume_A3": 13.5, "largest_move_of_the_host_A": 0.04, "guest_Bader_charge_e": 0.03, "guest_Hirshfeld_moment_muB": 0.0}}, {"form": "in place of Ru, on the plane (the roomiest site)", "such_places_per_nm2": 5.84, "r²SCAN": {"site_without_the_guest": {"neighbours": "13 Ru at a mean 2.79 Å", "Voronoi_volume_A3": 14.8}, "guest_to_neighbours_A": {"Ru": [2.55, 2.67, 2.68, 2.68, 2.68, 2.68, 2.68, 2.91, 2.91, 2.91, 2.91, 2.95, 2.96]}, "guest_Voronoi_volume_A3": 14.6, "largest_move_of_the_host_A": 0.03, "guest_Bader_charge_e": 0.06, "guest_Hirshfeld_moment_muB": 0.0}}], "lowest_form": {"segregation_energy_eV": {"r²SCAN": -0.56, "PBEsol": -0.58, "RPBE": -0.48}, "agreement": "The methods agree on the sign. In r²SCAN, PBEsol and RPBE the boundary binds the guest. They span 0.10 eV, or 17% of the largest."}, "cohesion": {"method": "The cell is parted at the weakest cut that was found for the clean boundary (others may be as weak) by 13 Å of vacuum, with a dipole correction, and relaxed. The change in the work of separation is the guest's energy on the faces less that in its lowest form at the boundary (Rice and Wang's measure), so a positive one strengthens it and a negative one embrittles it. This is ideal brittle parting, with no plasticity, and it matters only as far as the guest gathers there. r²SCAN relaxed 3 of the potential's forms on the faces.", "lab_check": "This sort passed its lab check, of the sign of a guest's effect on cohesion in metals. Most of those measurements are loose, and the size of the change is unchecked.", "with_the_guest_in_its_lowest_form_on_or_just_under_either_face": {"form": "in place of Ru, in the outermost plane of a face", "r²SCAN": {"site_without_the_guest": {"neighbours": "7 Ru at a mean 2.60 Å"}, "guest_to_neighbours_A": {"Ru": [2.43, 2.56, 2.56, 2.58, 2.58, 2.66, 2.66]}, "largest_move_of_the_host_A": 0.04, "guest_Bader_charge_e": -0.04, "guest_Hirshfeld_moment_muB": 0.0, "change_in_work_function_eV": 0.02}, "PBEsol": {"guest_Hirshfeld_moment_muB": 0.0}, "RPBE": {"guest_Hirshfeld_moment_muB": 0.0}, "change_in_work_of_separation_eV_per_guest": {"r²SCAN": -0.05, "PBEsol": -0.1, "RPBE": -0.14}, "at_this_coverage": {"r²SCAN": {"J_m2": -0.01, "percent_of_the_clean_work": -0.2}}}, "with_the_guest_left_where_that_cut_finds_it": {"form": "in place of Ru, 1.0 Å beneath the outermost plane of a face, though open to the vacuum", "r²SCAN": {"site_without_the_guest": {"neighbours": "9 Ru at a mean 2.64 Å"}, "guest_to_neighbours_A": {"Ru": [2.56, 2.57, 2.57, 2.57, 2.61, 2.61, 2.69, 2.69, 2.69]}, "largest_move_of_the_host_A": 0.03, "guest_Bader_charge_e": 0.0, "guest_Hirshfeld_moment_muB": 0.13, "change_in_work_function_eV": -0.02}, "PBEsol": {"guest_Hirshfeld_moment_muB": 0.0}, "RPBE": {"guest_Hirshfeld_moment_muB": 0.0}, "change_in_work_of_separation_eV_per_guest": {"r²SCAN": 0.13, "PBEsol": 0.11, "RPBE": 0.03}, "at_this_coverage": {"r²SCAN": {"J_m2": 0.03, "percent_of_the_clean_work": 0.5}}}}, "structure": {"about": "The lowest form at the boundary, relaxed in r²SCAN, in Å, from the guest outwards. The boundary is normal to z.", "cell": [[5.408, 6.333, 0.0], [-5.408, 6.333, 0.0], [0.0, 0.0, 25.388]], "atoms": "Ni 0.00 0.00 0.00; Ru 1.32 0.92 -1.92; Ru 1.32 0.92 1.92; Ru -1.32 0.92 1.92; Ru -1.32 0.92 -1.92; Ru 0.00 2.58 0.00; Ru -1.34 -1.79 -1.31; Ru 1.34 -1.79 1.31; Ru -1.34 -1.79 1.31; Ru 1.34 -1.79 -1.31; Ru -2.71 0.05 0.00; Ru 2.71 0.05 0.00; Ru 0.00 -0.83 3.42; Ru 0.00 -0.83 -3.42; Ru 0.00 -3.69 0.00; Ru -2.70 2.64 0.00; Ru 2.70 2.64 0.00; Ru 0.00 2.92 -2.90; Ru 0.00 2.92 2.90; Ru 2.70 -0.83 3.42; Ru -2.70 -0.83 3.42; Ru 2.70 -0.83 -3.43; Ru -2.70 -0.83 -3.43; Ru 0.00 -3.41 -2.91; Ru 0.00 -3.40 2.91; Ru 4.07 0.93 -1.95; Ru 4.07 0.93 1.95; Ru -4.07 0.93 1.95; Ru -4.07 0.93 -1.95; Ru 1.35 1.16 4.51; Ru -1.35 1.16 4.51; Ru -1.35 1.16 -4.51; Ru 1.35 1.16 -4.51; Ru -1.34 4.53 1.30; Ru 1.34 4.53 1.30; Ru -1.34 4.53 -1.31; Ru 1.34 4.53 -1.31; Ru 2.71 2.92 -2.89; Ru 2.71 2.92 2.89; Ru -2.71 2.92 -2.89; Ru -2.71 2.92 2.89; Ru 1.36 -2.58 5.02; Ru -1.36 -2.58 5.02; Ru 1.35 -2.58 -5.02; Ru -1.36 -2.58 -5.02; Ru 0.00 -0.57 -6.06; Ru 0.00 -0.57 6.06; Ru 4.05 1.16 4.52; Ru 4.06 1.16 -4.52; Ru -4.06 1.16 -4.52; Ru -4.06 1.16 4.52; Ru 0.00 -6.29 0.00; Ru 1.35 3.75 5.01; Ru 1.35 3.75 -5.01; Ru -1.36 3.75 -5.01; Ru -1.36 3.75 5.01; Ru 0.00 5.50 3.44; Ru 0.00 5.50 -3.44; Ru 2.70 -0.57 6.06; Ru 2.70 -0.57 -6.06; Ru -2.71 -0.57 6.06; Ru -2.71 -0.57 -6.06; Ru 0.00 2.03 6.60; Ru 0.00 2.02 -6.60; Ru 2.70 2.03 6.60; Ru -2.70 2.03 6.60; Ru 2.70 2.03 -6.61; Ru -2.70 2.03 -6.61; Ru 0.00 -4.30 6.61; Ru 0.00 -4.30 -6.61; Ru 1.35 -2.29 7.66; Ru -1.35 -2.29 7.66; Ru 1.35 -2.29 -7.66; Ru -1.35 -2.29 -7.66; Ru 1.35 0.30 8.16; Ru -1.35 0.30 8.16; Ru 1.35 0.30 -8.16; Ru -1.35 0.30 -8.16; Ru 0.00 5.76 6.07; Ru 0.00 5.76 -6.07; Ru 1.35 4.04 7.66; Ru -1.35 4.04 7.66; Ru 1.35 4.04 -7.66; Ru -1.35 4.04 -7.66; Ru 4.05 0.30 8.16; Ru 4.05 0.30 -8.16; Ru -4.06 0.30 8.16; Ru -4.06 0.30 -8.16; Ru 0.00 2.29 9.24; Ru 0.00 2.29 -9.24; Ru 0.00 -1.46 9.76; Ru 0.00 -1.46 -9.77; Ru 2.70 2.29 -9.24; Ru 2.70 2.29 9.24; Ru -2.71 2.29 9.24; Ru -2.71 2.29 -9.24; Ru 0.00 -4.04 9.24; Ru 0.00 -4.04 -9.24; Ru 2.70 -1.46 9.77; Ru -2.71 -1.46 9.77; Ru 2.70 -1.46 -9.77; Ru -2.71 -1.46 -9.77; Ru 1.35 0.54 10.74; Ru -1.35 0.54 10.74; Ru 1.35 0.54 -10.74; Ru -1.35 0.54 -10.74; Ru 0.00 4.87 9.77; Ru 0.00 4.87 -9.77; Ru 4.05 0.54 10.74; Ru 4.05 0.54 -10.74; Ru -4.06 0.54 10.74; Ru -4.06 0.54 -10.74; Ru 1.35 -3.07 11.38; Ru -1.35 -3.07 11.38; Ru 1.35 -3.07 -11.39; Ru -1.35 -3.07 -11.39; Ru 1.35 3.27 11.38; Ru -1.35 3.27 11.38; Ru 1.35 3.27 -11.39; Ru -1.35 3.27 -11.39; Ru 0.00 -1.17 12.69; Ru 0.00 1.42 12.69; Ru 2.70 -1.17 12.69; Ru -2.71 -1.18 12.69; Ru 2.70 1.42 12.69; Ru -2.71 1.41 12.69; Ru 0.00 -4.92 12.69; Ru 0.00 5.16 12.69"}, "run_times": ["relaxations with the learned potential PET-MAD, which propose the guest's sites, 3 runs (96 to 128 atoms): 104 to 212 s each on 16 vCPUs (AMD EPYC).", "r²SCAN relaxation, 6 runs (96 to 128 atoms): 82 to 1,043 s each on 8 vCPUs (AMD EPYC).", "r²SCAN single point, with a search for lower electronic states, in the DFT code (96 atoms): 746 s on 8 vCPUs (AMD EPYC).", "r²SCAN single point, with a search for lower electronic states, in the DFT code (96 atoms): 28 s on one H100.", "PBEsol stresses of the perfect crystal, for its lattice, in the DFT code (2 atoms): 13 s on 16 vCPUs (AMD EPYC).", "PBEsol single point, with a search for lower electronic states, in the DFT code, 2 runs (96 atoms): 368 to 406 s each on 8 vCPUs (AMD EPYC).", "RPBE stresses of the perfect crystal, for its lattice, in the DFT code (2 atoms): 13 s on 16 vCPUs (AMD EPYC).", "RPBE single point, with a search for lower electronic states, in the DFT code, 2 runs (96 atoms): 480 to 486 s each on 8 vCPUs (AMD EPYC).", "r²SCAN relaxation, 8 runs (128 atoms): 17 to 46 s each on one H200.", "r²SCAN single point, with a search for lower electronic states, in the DFT code, 7 runs (128 atoms): 543 to 1,091 s each on 16 vCPUs (AMD EPYC, Intel Xeon).", "PBEsol single point, with a search for lower electronic states, in the DFT code, 4 runs (128 atoms): 24 to 41 s each on one H200.", "RPBE single point, with a search for lower electronic states, in the DFT code (128 atoms): 28 s on one H100.", "RPBE single point, with a search for lower electronic states, in the DFT code, 4 runs (128 atoms): 20 to 42 s each on one H200.", "r²SCAN relaxation, 2 runs (128 to 129 atoms): 17 to 29 s each on one H100.", "r²SCAN single point, with a search for lower electronic states, in the DFT code, 4 runs (128 to 129 atoms): 57 to 90 s each on one H200.", "PBEsol single point, with a search for lower electronic states, in the DFT code (128 atoms): 28 s on one H100."]}